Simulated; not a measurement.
{"series": "Ordered monolayers: R = 1H,1H,2H,2H-perfluorohexyl; bare wurtzite ZnO(10-10); 2.39 molecules per nm²", "what_changes": "the head", "about": "These values are gathered from the members' own records, and the series may have further members that aren't given here. A pair of members is compared in the methods that have both. The methods disagree on it if two put it in opposite orders, each by more than any stated margin, and it's otherwise too close to tell if one is within that margin. Signs are counted likewise. A percentage is null where the mean size is within the margin. Agreement between methods doesn't show that they're right.", "quantities": [{"quantity": "the energy of the equation, per molecule, in eV", "methods_and_checks": ["Plane-wave PAW DFT in VASP 6.6.1, at 0 K with no vibrations. rev-vdW-DF2 relaxed the structures, and r²SCAN+rVV10, optB88-vdW and BEEF-vdW are single points on those. These calculations missed our marks against measured monolayers, as their changes of work function are off by 69 to 87%, mostly too negative, and their energies are unchecked. A second, harder search of 55 random layers found a packing over 0.1 eV lower for 3 of them, by up to 0.3 eV (16%). It moved their changes of work function, which depend strongly on the packing, by about 0.14 eV (12%) on average, and by up to 1.6 eV."], "members": [{"member": "R–COOH → RCOO* + H*", "rev-vdW-DF2": -2.77, "r²SCAN+rVV10": -3.09, "optB88-vdW": -3.14, "BEEF-vdW": -2.65}, {"member": "R–PO(OH)₂ → RPO₃H* + H*", "rev-vdW-DF2": -3.69, "r²SCAN+rVV10": -4.06, "optB88-vdW": -4.07, "BEEF-vdW": -3.43}, {"member": "R–SH → RS* + H*", "rev-vdW-DF2": -2.37, "r²SCAN+rVV10": -2.63, "optB88-vdW": -2.7, "BEEF-vdW": -2.23}], "agreement": {"margin": 0.1, "all methods": {"on_each_member's_sign": {"agree": 3, "disagree": 0}, "on_each_pair's_order": {"agree": 3, "disagree": 0}}, "r²SCAN+rVV10 against rev-vdW-DF2": {"on_each_member's_sign": {"agree": 3, "disagree": 0}, "on_each_pair's_order": {"agree": 3, "disagree": 0}, "mean_difference": -0.317, "mean_absolute_difference_as_percent_of_the_mean_size": 10.8, "mean_absolute_difference_in_changes_between_members_as_percent_of_their_mean_size": 8.3}, "optB88-vdW against rev-vdW-DF2": {"on_each_member's_sign": {"agree": 3, "disagree": 0}, "on_each_pair's_order": {"agree": 3, "disagree": 0}, "mean_difference": -0.36, "mean_absolute_difference_as_percent_of_the_mean_size": 12.2, "mean_absolute_difference_in_changes_between_members_as_percent_of_their_mean_size": 3.8}, "BEEF-vdW against rev-vdW-DF2": {"on_each_member's_sign": {"agree": 3, "disagree": 0}, "on_each_pair's_order": {"agree": 3, "disagree": 0}, "mean_difference": 0.173, "mean_absolute_difference_as_percent_of_the_mean_size": 5.9, "mean_absolute_difference_in_changes_between_members_as_percent_of_their_mean_size": 10.6}}}, {"quantity": "the change of work function, in eV", "methods_and_checks": ["Plane-wave PAW DFT in VASP 6.6.1, at 0 K with no vibrations. rev-vdW-DF2 relaxed the structures, and r²SCAN+rVV10, optB88-vdW and BEEF-vdW are single points on those. These calculations missed our marks against measured monolayers, as their changes of work function are off by 69 to 87%, mostly too negative, and their energies are unchecked. A second, harder search of 55 random layers found a packing over 0.1 eV lower for 3 of them, by up to 0.3 eV (16%). It moved their changes of work function, which depend strongly on the packing, by about 0.14 eV (12%) on average, and by up to 1.6 eV."], "members": [{"member": "R–COOH → RCOO* + H*", "rev-vdW-DF2": 0.33, "r²SCAN+rVV10": 0.38, "optB88-vdW": 0.33, "BEEF-vdW": 0.41}, {"member": "R–PO(OH)₂ → RPO₃H* + H*", "rev-vdW-DF2": 0.89, "r²SCAN+rVV10": 0.98, "optB88-vdW": 0.9, "BEEF-vdW": 0.99}, {"member": "R–SH → RS* + H*", "rev-vdW-DF2": -0.07, "r²SCAN+rVV10": 0.0, "optB88-vdW": -0.06, "BEEF-vdW": 0.01}], "agreement": {"margin": 0.3, "all methods": {"on_each_member's_sign": {"agree": 2, "disagree": 0, "too_close_to_tell": 1}, "on_each_pair's_order": {"agree": 3, "disagree": 0}}, "r²SCAN+rVV10 against rev-vdW-DF2": {"on_each_member's_sign": {"agree": 2, "disagree": 0, "too_close_to_tell": 1}, "on_each_pair's_order": {"agree": 3, "disagree": 0}, "mean_difference": 0.07, "mean_absolute_difference_as_percent_of_the_mean_size": 16.3, "mean_absolute_difference_in_changes_between_members_as_percent_of_their_mean_size": 4.2}, "optB88-vdW against rev-vdW-DF2": {"on_each_member's_sign": {"agree": 2, "disagree": 0, "too_close_to_tell": 1}, "on_each_pair's_order": {"agree": 3, "disagree": 0}, "mean_difference": 0.00667, "mean_absolute_difference_as_percent_of_the_mean_size": 1.6, "mean_absolute_difference_in_changes_between_members_as_percent_of_their_mean_size": 1.0}, "BEEF-vdW against rev-vdW-DF2": {"on_each_member's_sign": {"agree": 2, "disagree": 0, "too_close_to_tell": 1}, "on_each_pair's_order": {"agree": 3, "disagree": 0}, "mean_difference": 0.0867, "mean_absolute_difference_as_percent_of_the_mean_size": 20.2, "mean_absolute_difference_in_changes_between_members_as_percent_of_their_mean_size": 2.1}}}]}